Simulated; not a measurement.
{"material": "A monolayer of SnSe, of SnS's type, with 180° walls", "series": ["180° walls in a monolayer of SnSe: the strain along x (with y held) changes", "180° walls in monolayers of SnS's type, with X and Se: the element X changes", "180° walls in monolayers of SnS's type, with Sn and X: the element X changes", "180° walls in monolayers of SnS's type, with X and Se above, Sn and Se below: the element X changes", "180° walls in monolayers of SnS's type, with Sn and Se above, X and Se below: the element X changes", "180° walls in monolayers of SnS's type, with Sn and X above, Sn and Se below: the element X changes", "180° walls in monolayers of SnS's type, with Sn and Se above, Sn and X below: the element X changes"], "method": "Plane-wave PAW DFT in VASP, with static nuclei and no spin or spin–orbit coupling, for a free-standing layer. The layer's type of structure is assumed, and it may never have been made in that form. Stripes of the two polarities, with two uncharged walls along the first lattice vector, are relaxed in r²SCAN+rVV10, each on its own uniform layer's lattice, at 400 eV and 8×1 k-points in the wider cell. The starts aren't shaken, so a wall may be at a minimum or at the top of its barrier to motion, and no reconstruction was searched for. The FFT grids are set by hand, so that compared runs share them, and VASP warns wherever one is under its accurate size.", "definitions": "The layer has two puckered planes, in a rectangular cell of 4 atoms. Its polar shift is the metals' along x (armchair), against the chalcogens that they face across the layer. A wall's energy is half the stripes' over the uniform layer's in the same cell, per length, and is negative if stripes are preferred. It's a lone wall's only where the stripes reach nearly the whole uniform shift. Its width is twice the uniform shift over the steepest gradient between rows, and so can't be much under their spacing.", "known_errors": ["These walls weren't checked against measurements. Their energy follows the depth of the polar well, which differs widely between the methods."], "walls that start on a row with an upper metal, in a period of 6 cells": {"energy_of_a_wall_meV_per_A": {"r²SCAN+rVV10": 44.9}, "share_of_the_uniform_shift_that_the_stripes_reach": {"r²SCAN+rVV10": 0.84}, "r²SCAN+rVV10": {"distance_between_walls_A": 12.5, "polar_shift_of_each_row_A": [0.0, 0.172, 0.274, 0.304, 0.274, 0.172, 0.0, -0.172, -0.274, -0.304, -0.274, -0.172], "polar_shift_with_no_walls_A": 0.364}}, "walls that start on a row with an upper metal, in a period of 10 cells": {"energy_of_a_wall_meV_per_A": {"r²SCAN+rVV10": 46.54}, "width_A": {"r²SCAN+rVV10": 8.0}, "share_of_the_uniform_shift_that_the_stripes_reach": {"r²SCAN+rVV10": 0.98}, "r²SCAN+rVV10": {"distance_between_walls_A": 20.9, "polar_shift_of_each_row_A": [0.0, 0.191, 0.299, 0.342, 0.356, 0.357, 0.356, 0.342, 0.299, 0.191, 0.0, -0.191, -0.299, -0.342, -0.356, -0.357, -0.356, -0.342, -0.299, -0.191], "polar_shift_with_no_walls_A": 0.364}}, "walls that start between two rows, in a period of 6 cells": {"energy_of_a_wall_meV_per_A": {"r²SCAN+rVV10": 44.91}, "share_of_the_uniform_shift_that_the_stripes_reach": {"r²SCAN+rVV10": 0.82}, "r²SCAN+rVV10": {"distance_between_walls_A": 12.5, "polar_shift_of_each_row_A": [-0.099, 0.099, 0.227, 0.298, 0.298, 0.227, 0.099, -0.099, -0.227, -0.298, -0.298, -0.227], "polar_shift_with_no_walls_A": 0.364}}, "walls that start between two rows, in a period of 10 cells": {"energy_of_a_wall_meV_per_A": {"r²SCAN+rVV10": 46.54}, "width_A": {"r²SCAN+rVV10": 7.0}, "share_of_the_uniform_shift_that_the_stripes_reach": {"r²SCAN+rVV10": 0.98}, "r²SCAN+rVV10": {"distance_between_walls_A": 20.9, "polar_shift_of_each_row_A": [-0.109, 0.109, 0.251, 0.328, 0.35, 0.358, 0.358, 0.35, 0.328, 0.251, 0.109, -0.109, -0.251, -0.328, -0.35, -0.358, -0.358, -0.35, -0.328, -0.251], "polar_shift_with_no_walls_A": 0.364}}, "lower_wall_in_the_wider_stripes": {"r²SCAN+rVV10": "too close to tell"}, "r²SCAN+rVV10_structure_of_the_wider_stripes_with_walls_between_two_rows": {"cell_A": [[4.4813, 0.0, 0.0], [0.0, 41.7578, 0.0], [0.0, 0.0, 17.0]], "fractional_positions": {"Sn": "0.0198 0.9999 0.5826; 0.5710 0.0501 0.4174; 0.1047 0.1000 0.5836; 0.6261 0.1501 0.4153; 0.1341 0.2000 0.5853; 0.6367 0.2500 0.4144; 0.1367 0.3000 0.5856; 0.6341 0.3500 0.4147; 0.1261 0.3999 0.5847; 0.6047 0.4500 0.4164; 0.0710 0.4999 0.5826; 0.5198 0.5501 0.4174; 0.9861 0.6000 0.5836; 0.4647 0.6501 0.4153; 0.9567 0.7000 0.5853; 0.4540 0.7500 0.4144; 0.9540 0.8000 0.5856; 0.4567 0.8500 0.4147; 0.9647 0.8999 0.5847; 0.4861 0.9500 0.4164", "Se": "0.5467 0.0497 0.5743; 0.0440 0.0003 0.4257; 0.5528 0.1496 0.5722; 0.0488 0.0995 0.4267; 0.5570 0.2500 0.5715; 0.0559 0.1999 0.4282; 0.5559 0.3501 0.5718; 0.0570 0.3000 0.4285; 0.5488 0.4505 0.5733; 0.0528 0.4004 0.4278; 0.5440 0.5497 0.5743; 0.0467 0.5003 0.4257; 0.5380 0.6496 0.5722; 0.0420 0.5995 0.4267; 0.5338 0.7500 0.5715; 0.0348 0.6999 0.4282; 0.5348 0.8501 0.5718; 0.0338 0.8000 0.4285; 0.5420 0.9505 0.5733; 0.0380 0.9004 0.4278"}}, "notes_on_the_results": {"doubts": ["No result for PBEsol: The layer has no polar well, and so no wall.", "No result for LDA: The layer has no polar well, and so no wall."]}, "run_times": ["r²SCAN+rVV10 relaxation in VASP, 4 runs (4 atoms): 262 to 478 s each on 16 vCPUs (AMD EPYC, Intel Xeon).", "r²SCAN+rVV10 relaxation in VASP, 8 runs (24 to 40 atoms): 374 to 4,916 s each on 32 vCPUs (AMD EPYC, Intel Xeon).", "PBEsol relaxation in VASP, 2 runs (4 atoms): 48 to 405 s each on 8 vCPUs (AMD EPYC).", "LDA relaxation in VASP, 2 runs (4 atoms): 44 to 370 s each on 8 vCPUs (AMD EPYC)."]}